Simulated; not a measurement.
{"subject": "a clean grain boundary", "material": "NiSi2 (fluorite)", "boundary": "Σ67 (337)[1-10] symmetric tilt boundary", "method": "Plane-wave PAW DFT in our DFT code, at 0 K, without vibrations or spin–orbit coupling. The cell is a periodic bicrystal of 252 atoms, with two equivalent boundaries about 14 Å apart. r²SCAN relaxed its atoms (to 0.01 eV/Å, from a shaken start in place of the program's test for saddles) and its third vector, with the other two held at r²SCAN's bulk lattice. The boundary's energy is the bicrystal's excess over the perfect crystal, on the same k-points in the plane. The work of separation is the energy to part one boundary into two faces in the same repeat, so it has no plastic work and no larger reconstruction. The faces are as the cut leaves them, and may keep part of the boundary. r²SCAN relaxed the faces on a coarser mesh, and their energy is on the bicrystal's. The values in PBEsol and RPBE are single points on r²SCAN's structures, scaled evenly to each method's own bulk volume. The bicrystal's mesh has 30 k-points, a Gaussian smearing of 0.15 eV is extrapolated to none, and the smooth cutoff's middle is 480 eV in r²SCAN, 450 eV in PBEsol and 450 eV in RPBE. The search for lower electronic states was on for these energies.", "search": "Potentials only proposed the structures. 2,445 trials, many with annealing, varied the grains' slide and the boundary's number of atoms, in repeats of up to 2 coincidence cells, at the crystal's own composition. Most ran on the learned potential NEP89, and the learned potential PET-MAD ranked the best. The first two searches, which were independent, did not end on the same energy. r²SCAN relaxed 6 candidates, and this is the lowest that ended soundly, or the simplest within 0.003 J/m² plus 0.7% of it. The cut is the weakest that the potential found among 140 flat and wavy ones.", "lab_check": "Our energies of conducting compounds' boundaries have no lab check, as we found no usable measurement.", "our_tests": "These are of samples from all our crystals. Of 62 boundaries searched again, about three times as long and from other seeds, 4 fell by 3 to 5% in energy and no other by over 1%. In 30, grains 1.7 times as thick changed the energy by 1.3% on average (at most 6.5%), and the excess volume by 0.03 Å (10% of its mean). Relaxing 13 again, with no symmetry and the program's own tolerances and test for saddles, left 12 within 0.5%, while one grain of the other transformed. On six, VASP's r²SCAN was within 3% of our DFT code's in the work of separation, and in the energy within 4%, or 0.003 J/m² for a twin of 0.02.", "doubts": ["Its work of separation is an upper bound, as a larger repeat or a further search may find a weaker cut.", "Some of these results are doubtful; see the notes after them."], "geometry": {"relation": "The upper grain is the lower one turned by 180° about the boundary's normal.", "disorientation_deg": 60.5, "lower_grain's_directions": {"x": "[1-10]", "y": "[77-6]"}, "r²SCAN_lattice_constants_A": [5.386, 5.386, 5.386], "in_series": ["symmetric tilt about [1-10], at 62.4° (the tilt angle, which is 0° on (001))"]}, "boundary_energy_J_m2": {"r²SCAN": 0.774, "PBEsol": 0.746, "RPBE": 0.649}, "work_of_separation_J_m2": {"r²SCAN": 2.04, "PBEsol": 2.3, "RPBE": 1.57}, "agreement": "The methods agree on the sign of the boundary's energy, and span 16% of r²SCAN's value. The methods agree on the sign of the work of separation, and span 36% of r²SCAN's value.", "r²SCAN_form": {"about": "A bond joins unlike atoms within 2.92 Å, so any between like atoms go uncounted. An atom is disturbed if its nearest shells, of twelve or more atoms, lie, as a root mean square, over a tenth of the shortest bond from their places in either grain. A hole's radius is the distance from its middle to the nearest nucleus. Counts are for one boundary.", "excess_volume_A3_per_A2": 0.17, "repeat_in_coincidence_cells": 2, "repeat's_area_A2": 118.7, "the_boundary's_plane_is": "a mirror", "disturbed_atoms_per_nm2": 48.9, "net_bonds_missing_per_nm2": 6.7, "bonds_cut_in_separation_per_nm2": 18.5, "shortest_distances_A": {"bicrystal": {"Ni–Ni": 2.51, "Ni–Si": 2.23, "Si–Si": 2.33}, "bulk": {"Ni–Ni": 3.81, "Ni–Si": 2.33, "Si–Si": 2.69}}, "roomiest_hole's_radius_A": {"bicrystal": 2.61, "bulk": 2.33}}, "r²SCAN_sites": {"about": "The 12 most disturbed of the boundary's unlike sites, and then the bulk's.", "columns": ["element", "height_over_the_boundary_A", "in_each_repeat", "bonds", "shortest_bond_A", "mean_bond_A", "voronoi_volume_A3", "bader_charge_e"], "rows": [["Si", 0.0, 1, 3, 2.42, 2.44, 16.3, 0.21], ["Si", 0.0, 1, 3, 2.44, 2.44, 16.3, 0.21], ["Si", 0.0, 1, 3, 2.29, 2.31, 14.6, 0.27], ["Si", 0.0, 1, 3, 2.3, 2.31, 14.7, 0.27], ["Si", 0.0, 1, 3, 2.35, 2.38, 14.6, 0.34], ["Si", 0.0, 1, 3, 2.35, 2.37, 14.6, 0.35], ["Ni", 0.0, 1, 8, 2.35, 2.42, 12.7, -0.58], ["Ni", 0.0, 1, 8, 2.35, 2.42, 12.9, -0.57], ["Ni", 0.0, 1, 8, 2.31, 2.34, 11.5, -0.93], ["Ni", 0.0, 1, 8, 2.31, 2.34, 11.5, -0.93], ["Si", 0.0, 1, 5, 2.32, 2.36, 13.6, 0.49], ["Si", 0.0, 1, 5, 2.33, 2.36, 13.6, 0.49], ["Ni", "bulk", null, 8, 2.33, 2.33, 11.0, -0.98], ["Si", "bulk", null, 4, 2.33, 2.33, 14.0, 0.49]]}, "r²SCAN_other_forms": [{"repeat_in_coincidence_cells": 2, "boundary_energy_J_m2": 0.78, "excess_volume_A3_per_A2": 0.2}, {"repeat_in_coincidence_cells": 1, "boundary_energy_J_m2": 0.834, "excess_volume_A3_per_A2": 0.21}], "r²SCAN_structure": {"about": "The relaxed bicrystal, in Cartesian Å. One boundary lies at z = 13.99, and the other at about 0.", "cell": [[7.617, 0.0, 0.0], [-1.904, 15.587, 0.0], [0.0, 0.0, 27.977]], "atoms": ["Si 5.07 1.60 0.00", "Si 3.28 12.55 0.00", "Si 1.87 6.49 0.00", "Ni 0.05 14.83 0.00", "Si 5.14 11.13 0.00", "Ni 1.73 8.81 0.00", "Si 2.55 1.59 0.00", "Si -0.53 12.55 0.00", "Si 5.68 6.49 0.00", "Ni 3.82 14.84 0.00", "Si 1.33 11.13 0.00", "Ni 5.54 8.82 0.00", "Si -0.03 3.49 1.17", "Si 3.78 3.57 1.20", "Si 3.68 8.18 1.22", "Si -0.13 8.17 1.22", "Ni -0.04 5.84 1.25", "Ni 3.77 5.86 1.26", "Si 5.71 14.32 1.39", "Si 1.90 14.28 1.40", "Ni 5.83 12.08 1.97", "Ni 2.02 12.06 1.98", "Si 5.72 9.81 2.10", "Si 1.90 9.79 2.10", "Ni 1.91 2.62 2.13", "Ni 5.66 2.62 2.14", "Si 1.86 5.01 2.18", "Si 5.68 5.02 2.19", "Si 1.88 0.27 2.21", "Si 5.70 0.27 2.21", "Si 0.07 11.45 3.06", "Si 3.89 11.45 3.07", "Ni 3.82 9.10 3.27", "Ni 0.01 9.10 3.27", "Si -0.01 6.75 3.31", "Si -0.02 2.01 3.31", "Si 3.80 6.75 3.31", "Si 3.79 2.01 3.37", "Ni 1.89 15.31 3.57", "Ni 5.70 15.32 3.59", "Si 5.74 13.04 3.99", "Si 1.93 13.03 3.99", "Si 1.91 8.33 4.31", "Si 5.72 8.33 4.31", "Si 1.89 3.61 4.32", "Si 5.69 3.61 4.32", "Ni 1.89 5.96 4.34", "Ni 5.71 5.96 4.35", "Si 0.00 14.67 4.81", "Si 3.80 14.67 4.81", "Ni 0.02 12.38 5.23", "Ni 3.84 12.38 5.23", "Si 0.00 10.07 5.31", "Si 3.81 10.07 5.31", "Si -0.01 5.29 5.46", "Si 3.80 5.29 5.47", "Ni -0.02 2.97 5.47", "Ni 3.79 2.98 5.51", "Si 3.81 0.66 5.74", "Si 0.00 0.66 5.75", "Si 1.93 11.67 6.33", "Si 5.74 11.68 6.34", "Ni 1.90 9.31 6.41", "Ni 5.71 9.31 6.41", "Si 1.91 6.95 6.46", "Si 5.71 6.95 6.47", "Si 1.88 2.28 6.66", "Si 5.70 2.29 6.66", "Ni 0.01 15.59 6.99", "Ni 5.71 0.00 7.00", "Si 0.01 13.30 7.33", "Si 3.83 13.30 7.33", "Si 0.00 8.63 7.52", "Si 3.81 8.63 7.52", "Ni 0.00 6.27 7.58", "Ni 3.81 6.28 7.58", "Si -0.02 3.91 7.64", "Si 3.79 3.92 7.66", "Si 5.72 14.93 8.24", "Si 1.91 14.93 8.24", "Ni 1.93 12.61 8.48", "Ni 5.73 12.61 8.52", "Si 1.91 10.29 8.52", "Si 5.72 10.29 8.53", "Si 1.90 5.51 8.67", "Si 5.71 5.51 8.67", "Ni 1.87 3.21 8.76", "Ni 5.69 3.21 8.76", "Si 1.91 0.92 9.18", "Si 5.71 0.92 9.18", "Ni 0.01 9.62 9.64", "Ni 3.82 9.62 9.64", "Si 0.03 11.98 9.66", "Si 3.82 11.98 9.67", "Si -0.01 7.26 9.68", "Si 3.80 7.26 9.68", "Si 3.78 2.56 9.99", "Si -0.03 2.55 10.00", "Ni 0.02 0.27 10.40", "Ni 3.82 0.28 10.42", "Si 1.92 13.58 10.62", "Si 1.91 8.84 10.68", "Si 5.73 13.58 10.68", "Si 5.72 8.84 10.68", "Ni 5.70 6.49 10.72", "Ni 1.89 6.49 10.72", "Si 1.82 4.13 10.92", "Si 5.64 4.14 10.92", "Si 0.01 15.32 11.77", "Si 3.83 15.32 11.77", "Si 0.03 10.57 11.80", "Si 3.86 10.57 11.80", "Ni 0.05 12.96 11.85", "Ni 3.81 12.97 11.85", "Si 3.81 5.79 11.89", "Si 0.00 5.78 11.89", "Ni 3.69 3.53 12.01", "Ni -0.12 3.51 12.02", "Si 3.81 1.31 12.59", "Si 0.00 1.27 12.60", "Ni 1.95 9.73 12.73", "Ni 5.76 9.75 12.73", "Si 5.84 7.42 12.77", "Si 2.03 7.41 12.77", "Si 1.93 12.02 12.79", "Si 5.74 12.10 12.82", "Si 0.57 4.45 13.99", "Si 0.64 13.99 13.99", "Si 2.43 3.04 13.99", "Si 3.85 9.10 13.99", "Ni 5.67 0.76 13.99", "Ni 3.98 6.78 13.99", "Si 4.38 4.46 13.99", "Si 3.17 14.00 13.99", "Si 6.24 3.03 13.99", "Si 0.04 9.09 13.99", "Ni 1.89 0.75 13.99", "Ni 0.17 6.77 13.99", "Si 5.74 12.10 15.16", "Si 1.93 12.02 15.18", "Si 2.03 7.41 15.20", "Si 5.84 7.42 15.20", "Ni 5.76 9.75 15.24", "Ni 1.95 9.73 15.25", "Si 0.00 1.27 15.38", "Si 3.81 1.31 15.39", "Ni -0.12 3.51 15.96", "Ni 3.69 3.53 15.97", "Si 0.00 5.78 16.09", "Si 3.81 5.79 16.09", "Ni 3.81 12.97 16.12", "Ni 0.05 12.96 16.13", "Si 3.86 10.57 16.17", "Si 0.03 10.57 16.18", "Si 3.83 15.32 16.20", "Si 0.01 15.32 16.20", "Si 5.64 4.14 17.05", "Si 1.82 4.13 17.05", "Ni 1.89 6.49 17.26", "Ni 5.70 6.49 17.26", "Si 5.72 8.84 17.29", "Si 5.73 13.58 17.30", "Si 1.91 8.84 17.30", "Si 1.92 13.58 17.36", "Ni 3.82 0.28 17.56", "Ni 0.02 0.27 17.58", "Si -0.03 2.55 17.98", "Si 3.78 2.56 17.98", "Si 3.80 7.26 18.30", "Si -0.01 7.26 18.30", "Si 3.82 11.98 18.31", "Si 0.03 11.98 18.31", "Ni 3.82 9.62 18.33", "Ni 0.01 9.62 18.34", "Si 5.71 0.92 18.80", "Si 1.91 0.92 18.80", "Ni 5.69 3.21 19.22", "Ni 1.87 3.21 19.22", "Si 5.71 5.51 19.30", "Si 1.90 5.51 19.30", "Si 5.72 10.29 19.45", "Si 1.91 10.29 19.45", "Ni 5.73 12.61 19.46", "Ni 1.93 12.61 19.50", "Si 1.91 14.93 19.73", "Si 5.72 14.93 19.74", "Si 3.79 3.92 20.32", "Si -0.02 3.91 20.33", "Ni 3.81 6.28 20.40", "Ni 0.00 6.27 20.40", "Si 3.81 8.63 20.45", "Si 0.00 8.63 20.46", "Si 3.83 13.30 20.65", "Si 0.01 13.30 20.65", "Ni 5.71 0.00 20.98", "Ni 0.01 15.59 20.98", "Si 5.70 2.29 21.32", "Si 1.88 2.28 21.32", "Si 5.71 6.95 21.51", "Si 1.91 6.95 21.51", "Ni 5.71 9.31 21.57", "Ni 1.90 9.31 21.57", "Si 5.74 11.68 21.63", "Si 1.93 11.67 21.65", "Si 0.00 0.66 22.22", "Si 3.81 0.66 22.23", "Ni 3.79 2.98 22.47", "Ni -0.02 2.97 22.51", "Si 3.80 5.29 22.51", "Si -0.01 5.29 22.51", "Si 3.81 10.07 22.66", "Si 0.00 10.07 22.66", "Ni 3.84 12.38 22.74", "Ni 0.02 12.38 22.75", "Si 3.80 14.67 23.17", "Si 0.00 14.67 23.17", "Ni 5.71 5.96 23.63", "Ni 1.89 5.96 23.63", "Si 5.69 3.61 23.65", "Si 1.89 3.61 23.66", "Si 5.72 8.33 23.66", "Si 1.91 8.33 23.67", "Si 1.93 13.03 23.98", "Si 5.74 13.04 23.99", "Ni 5.70 15.32 24.38", "Ni 1.89 15.31 24.41", "Si 3.79 2.01 24.60", "Si 3.80 6.75 24.67", "Si -0.02 2.01 24.67", "Si -0.01 6.75 24.67", "Ni 0.01 9.10 24.71", "Ni 3.82 9.10 24.71", "Si 3.89 11.45 24.91", "Si 0.07 11.45 24.91", "Si 5.70 0.27 25.76", "Si 1.88 0.27 25.76", "Si 5.68 5.02 25.79", "Si 1.86 5.01 25.79", "Ni 5.66 2.62 25.84", "Ni 1.91 2.62 25.84", "Si 1.90 9.79 25.88", "Si 5.72 9.81 25.88", "Ni 2.02 12.06 26.00", "Ni 5.83 12.08 26.00", "Si 1.90 14.28 26.58", "Si 5.71 14.32 26.59", "Ni 3.77 5.86 26.72", "Ni -0.04 5.84 26.72", "Si 3.68 8.18 26.76", "Si -0.13 8.17 26.76", "Si 3.78 3.57 26.78", "Si -0.03 3.49 26.81"]}, "notes_on_the_results": {"doubts": ["Few or none of the search's random starts led straight to this form, so a lower one may well exist.", "The grains are distorted even in their middles (an atom's neighbours lie up to 0.15 Å from their places), so the two boundaries interact. ", "Its other forms may differ from it only in their grains' thickness."]}, "run_times": ["search for the boundary's low forms, on the learned potential NEP89 (in LAMMPS) and the learned potential PET-MAD, 4 runs: 475 to 1,832 s each on 16 vCPUs (AMD EPYC, Intel Xeon).", "r²SCAN relaxation of the bulk, in our DFT code (3 atoms): 19 s on 16 vCPUs (AMD EPYC).", "r²SCAN relaxation of one form of the boundary, with single points of it and of the perfect crystal, in our DFT code, 2 runs (234 to 252 atoms): 372 to 652 s each on 32 vCPUs (AMD EPYC).", "r²SCAN relaxation of one form of the boundary, with single points of it and of the perfect crystal, in our DFT code, 4 runs (114 to 126 atoms): 317 to 549 s each on 16 vCPUs (AMD EPYC, Intel Xeon).", "r²SCAN single points of the bicrystal and the perfect crystal, in our DFT code, 3 runs (126 to 252 atoms): 1,394 to 1,735 s each on 32 vCPUs (AMD EPYC).", "search for the weakest cut, on the learned potential PET-MAD (252 atoms): 421 s on 16 vCPUs (AMD EPYC).", "r²SCAN relaxation and single point of the cleaved cell, in our DFT code (252 atoms): 4,209 s on 32 vCPUs (Intel Xeon).", "PBEsol relaxation of the bulk, in our DFT code (3 atoms): 17 s on 16 vCPUs (AMD EPYC).", "PBEsol single points of the bicrystal and the perfect crystal, in our DFT code (252 atoms): 736 s on 32 vCPUs (AMD EPYC).", "PBEsol single point of the cleaved cell, in our DFT code (252 atoms): 850 s on 32 vCPUs (Intel Xeon).", "RPBE relaxation of the bulk, in our DFT code (3 atoms): 24 s on 16 vCPUs (AMD EPYC).", "RPBE single points of the bicrystal and the perfect crystal, in our DFT code (252 atoms): 574 s on 32 vCPUs (AMD EPYC).", "RPBE single point of the cleaved cell, in our DFT code (252 atoms): 923 s on 32 vCPUs (AMD EPYC)."]}